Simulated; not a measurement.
{"formula": "Ga4Te3", "space_group": "Pnnm", "property": "Bader charges", "method": {"name": "r²SCAN+rVV10, with Bader's analysis of the density", "program": "our DFT code", "known_error": "In our tests on over 100 crystals, our DFT code's and VASP's mean charges of an element differed by 0.01 e in the median, and by about 0.3 e at most, in perchlorates, where our DFT code's match a calculation with all the electrons."}, "notes": ["Sites are numbered by element in the order of the structure's list, and are given only where an element's atoms differ by 0.05 e or more.", "A Bader charge is not an oxidation state: in a salt it's usually smaller, and in an alloy it also counts how the atoms share the space.", "Our own script averages the atoms' charges, and gives any maximum of the density on a bond between two like atoms of a non-metal or metalloid to those atoms.", "The values leave out spin–orbit coupling."], "caution": "The crystal's structure or ground state is in some doubt; see the notes after the results.", "values": {"mean_charges_e": {"Ga": 0.44, "Te": -0.58}, "charges_of_unlike_sites_e": {"Ga1": 0.34, "Ga2": 0.41, "Ga3": 0.51, "Ga4": 0.49}, "mean_basin_volumes_Å3": {"Ga": 19.6, "Te": 35.5}}, "structure": {"cell": {"a": 11.949, "b": 14.713, "c": 4.203}, "sites": [["Ga", "4g", 0.0338, 0.1909, 0], ["Ga", "4g", 0.112, 0.4331, 0], ["Ga", "4g", 0.1454, 0.0508, 0], ["Ga", "4g", 0.1428, 0.7193, 0], ["Te", "4g", 0.3564, 0.4383, 0], ["Te", "4g", 0.3623, 0.1027, 0], ["Te", "4g", 0.3535, 0.7794, 0]], "relaxed_in": "r²SCAN+rVV10", "starting_structure": "a guess, made by putting other elements into another crystal's structure, and relaxing or resizing it with learned potentials"}, "ground_state": {"method": "r²SCAN+rVV10", "program": "our DFT code", "energy_above_hull_meV_per_atom": 85, "magnetic_order": "none"}, "notes_on_the_results": {"notes": ["The remaining notes are on the crystal's structure and ground state.", "The ground state's band edges weren't searched for again with spin–orbit coupling, so its gap with that may be too wide.", "In r²SCAN+rVV10, a gap as narrow as this crystal's is often half the real one, or less."]}, "run_times": {"this_property": ["Our DFT code, r²SCAN+rVV10 single point with Bader charges (28 atoms, 60 k-points): 36 s on 16 vCPUs (AMD EPYC)."]}}